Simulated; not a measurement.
{"property": "nucleation of a metal on a surface: a small cluster", "metal": "Ta", "atoms": 3, "substrate": "bare InP(110)", "series": ["Ta clusters on bare InP(110), by the number of atoms", "Clusters of 3 atoms on bare InP(110), by the metal", "Clusters of 3 Ta atoms, by the substrate"], "slab": "The slab was cut from the bulk crystal, with 5 atomic layers and a bare, relaxed back. The lowest 2 are held. Its cell has 60 atoms.", "method": "Plane-wave PAW DFT, with a dipole correction, a 2×2 k-mesh shifted off Γ and 0.03 eV of Gaussian smearing, from which the energies are extrapolated to none. r²SCAN+rVV10 (cutoff 450 eV) chose the structures. PBEsol (420 eV) and rev-vdW-DF2 (420 eV) relaxed those again wherever they give a value, with no wider search. All are on r²SCAN+rVV10's lattice. In the DFT code each final energy had a search for lower electronic states with collinear spins, which doesn't try every magnetic order. There is no spin–orbit, zero-point or thermal term, and no vibrations were calculated. The free atom is in each method's lowest state, which needn't be the real atom's.", "search": "The learned potentials PET-MAD-S v1.6.0 and PET-OMat-S v1.0.0 (with D3) and a third one relaxed 530 random, grown and altered starts, and any that split or came within 4.3 Å of its periodic image was dropped. r²SCAN+rVV10 at 450 eV on a 1×1 k-mesh shifted off Γ began to relax 8 of their low structures, and went on with 1, of which 1 had the full settings. A potential also chose some of the relaxations' steps, but every structure here ends on DFT's own forces (at most 0.06 eV/Å, or 0.08 in the other relaxed methods). In rev-vdW-DF2 the lone adatom is a lower one, at another site or spin than the one that is printed, from a separate search for its diffusion in the same cell. The clusters had no such search, so that is left out of the agreement on the binding's sign.", "definitions": "On the learned potentials most of this metal's clusters break bonds of this surface, so flat and heaped ones aren't compared. The energies are of the lowest structure that was met by relaxing clusters onto the surface, and include any reaction, so the binding against free atoms is only a lower bound. A positive binding is a gain.", "known_errors": "This method missed our own marks against measurements. In r²SCAN+rVV10, dimers' binding on metals had a median error of 47% (0.09 eV; always guessing the measured median gives 34%), too strong in 6 of 14, with the right sign in 10 of 11 changes over 0.1 eV. Lone atoms' binding, nearly all on metals, had a median error of 26% (0.53 eV; always guessing the measured median gives 15%), too strong in 21 of 26, with the right sign in 48 of 62 changes over 0.1 eV. Whether the flat cluster of six is the lower gave the observed wetting in 50 of 59 pairs, and wrongly said 'wets' in 9 and 'does not wet' in 0, while guessing that metals alone are wetted gets 50. No nitride, silica or passivated face was among these. A search of twice the effort from another seed, on 5 random pairs of this sort, ended over 0.1 eV lower for 3 of 10 structures and as much higher for 1 (by at most 0.6 eV, or 4% of that one's binding against free atoms).", "doubts": ["Some of these results are doubtful; see the notes after them."], "energies_eV": {"binding per atom, against lone adatoms": {"r²SCAN+rVV10": 1.46, "rev-vdW-DF2": 1.51}, "energy per atom over the bulk metal": {"r²SCAN+rVV10": 0.89, "PBEsol": 0.76, "rev-vdW-DF2": 0.67}, "binding per atom, against free atoms": {"r²SCAN+rVV10": 7.41, "PBEsol": 8.17, "rev-vdW-DF2": 7.58}}, "structures_in_r²SCAN+rVV10": {"surface_cell_ang": [[12.49, 0.0], [0.0, 11.77]], "lowest": {"shape": "planar", "distances_between_neighbours_ang": [3.03, 3.05], "each_atom's_nearest_in_the_slab_ang": ["P 2.39, P 2.43, P 2.43, P 2.51", "P 2.39, P 2.41, P 2.42, P 2.53", "P 2.32, P 2.48, P 2.52"], "heights_over_the_clean_slab's_highest_atom_but_H_ang": [-0.89, 0.0, -0.15], "slab_bonds_parted": {"In–P": 6}, "largest_move_of_a_slab_atom_but_H_ang": 2.79, "bader_charge_e": 4.06, "atoms'_Hirshfeld_moments_muB": [0.3, 0.1, 0.0], "moment_of_the_cell_muB": 1.0, "highest_filled_and_lowest_empty_level_on_the_mesh_from_the_vacuum_eV": [-5.02, -4.66], "binding_within_the_cluster_lifted_off_and_frozen_eV": 4.1, "binding_of_that_frozen_cluster_to_the_slab_eV": 18.14, "distance_to_its_periodic_image_ang": 8.0, "atoms_from_its_middle_ang": ["Ta -0.06 1.23 -0.54", "Ta 2.29 -0.46 0.35", "Ta -2.23 -0.77 0.19"], "nearest_slab_atoms_ang": ["P -4.07 0.03 1.35", "P 3.88 1.01 1.35", "P -0.36 3.42 0.37", "P 3.40 -2.59 0.14", "P 0.04 -0.43 1.22", "P -2.02 0.62 -1.84", "P 1.65 0.15 -2.03", "In -1.94 -3.61 -0.02", "In -4.34 -1.57 -1.62", "In -0.41 -1.68 -1.98", "In 3.97 -1.23 -2.08", "In -2.79 2.22 0.49", "In 2.62 2.67 -0.09"]}}, "lone_adatom": {"binding_against_the_free_atom_eV": {"r²SCAN+rVV10": 5.95, "rev-vdW-DF2": 6.07}, "in_r²SCAN+rVV10": {"each_atom's_nearest_in_the_slab_ang": ["P 2.44, P 2.44, P 2.44"], "heights_over_the_clean_slab's_highest_atom_but_H_ang": [-0.43], "slab_bonds_parted": {"In–P": 3}, "largest_move_of_a_slab_atom_but_H_ang": 3.25, "bader_charge_e": 1.16, "atoms'_Hirshfeld_moments_muB": [1.7], "moment_of_the_cell_muB": 3.0, "highest_filled_and_lowest_empty_level_on_the_mesh_from_the_vacuum_eV": [-4.18, -3.71]}}, "free_atom's_unpaired_electrons": {"r²SCAN+rVV10": 3.0, "PBEsol": 3.0, "rev-vdW-DF2": 3.0, "HSE06+D3(BJ)": 3.0}, "bulk_metal_cohesive_energy_eV": {"r²SCAN+rVV10": 8.31, "PBEsol": 8.93, "rev-vdW-DF2": 8.26}, "clean_slab_in_r²SCAN+rVV10": {"band_edges_from_the_vacuum_on_a_2x2_mesh_through_Gamma_eV": [-5.41, -4.07]}, "other_runs": "Those of the lone adatom, the clean slab and the other references are in this pair's record of two atoms, and each smaller cluster's in its own.", "notes_on_the_results": {"doubts": ["An atom of the lowest cluster of 2 lies 0.6 Å below the slab's highest atom but H, and so in the surface or a hollow of it.", "Under the lowest cluster, a slab atom over 4.5 Å away moved by 0.4 Å, so its energy may include a change of the surface itself.", "An atom of the lowest cluster lies 0.9 Å below the slab's highest atom but H, and so in the surface or a hollow of it.", "On the learned potentials, bonds of the slab parted under 75% of the clusters of four that were let down on it. Such structures are many, so a lower one may well have been missed, for the lone adatom too."]}, "run_times": ["relaxations with a learned potential, and not DFT, 2 runs (63 atoms): 5 to 21 s each on one shared H100.", "search for a cluster's structures on the learned potential PET-MAD-S v1.6.0 (63 atoms): 794 s on 8 vCPUs (AMD EPYC).", "search for a cluster's structures on the learned potential PET-OMat-S v1.0.0 (63 atoms): 393 s on 8 vCPUs (Intel Xeon).", "r²SCAN+rVV10 points of a first look at a cluster, in the DFT code, 4 runs (63 atoms): 231 to 316 s each on 8 vCPUs (AMD EPYC 9755, Intel Xeon).", "r²SCAN+rVV10 points of a first look at a cluster (first steps chosen on PET-OMat-S v1.0.0, corrected to them), in the DFT code, 2 runs (63 atoms): 324 to 335 s each on 8 vCPUs (AMD EPYC 9755).", "r²SCAN+rVV10 points of a first look at a cluster (first steps chosen on PET-MAD-S v1.6.0, corrected to them), in the DFT code, 2 runs (63 atoms): 190 to 385 s each on 8 vCPUs (AMD EPYC 9755, Intel Xeon).", "r²SCAN+rVV10 points that relax a cluster (first steps chosen on PET-MAD-S v1.6.0, corrected to them), in the DFT code (63 atoms): 170 s on 8 vCPUs (AMD EPYC 9755).", "r²SCAN+rVV10 points that relax a cluster, with the search for lower states (first steps chosen on PET-MAD-S v1.6.0, corrected to them), in the DFT code (63 atoms): 397 s on 16 vCPUs (Intel Xeon 6975P-C).", "PBEsol points that relax a cluster, with the search for lower states (first steps chosen on PET-MAD-S v1.6.0, corrected to them), in the DFT code (63 atoms): 502 s on 16 vCPUs (Intel Xeon).", "rev-vdW-DF2 points that relax a cluster, with the search for lower states (first steps chosen on PET-MAD-S v1.6.0, corrected to them), in the DFT code (63 atoms): 303 s on 16 vCPUs (AMD EPYC 9755).", "r²SCAN+rVV10 single points of a cluster lifted off its slab, with the search for lower states, in the DFT code (3 atoms): 1,025 s on 8 vCPUs (AMD EPYC 9755)."]}